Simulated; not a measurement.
{"series": "Core-level shifts of the host's atoms around an interstitial guest next to an interstitial H in litharge-type SnO", "what_changes": "the guest and the charge, and with them at times the shape or the kind of site", "about": "These values are gathered from the members' own records, and the series may have further members that aren't given here. A pair of members is compared in the methods that have both. The methods disagree on it if two put it in opposite orders, each by more than any stated margin, and it's otherwise too close to tell if one is within that margin. Signs are counted likewise. A percentage is null where the mean size is within the margin. Agreement between methods doesn't show that they're right.", "quantities": [{"quantity": "the O 1s shift of any O that is bonded to H, or else of the defect's own O, or else of the one whose bonds it changes most, or if our count of bonds finds none, of the one within 5.5 Å that has the largest initial-state shift, against its own site in the perfect crystal (or, if it's on none, the mean of the sites), in eV", "methods_and_checks": ["Each is a ΔSCF shift in VASP, with a whole core hole, on r²SCAN's structure in a cell of 120 sites, and is positive for a higher binding energy. A small v is a vacancy. This method missed its lab check: r²SCAN's shifts of hosts' atoms were a mean 56% off those measured for the same bonds at surfaces, at interfaces and in films, mostly too large at charged defects and too small at neutral ones, and its shifts of guests were 89% off. That of Si–H in silicon had the wrong sign, and no metal's line was checked."], "members": [{"member": "H_i–H_i(+2)", "note": "The O is on or near a site of its own, 1.0 Å from the nearest part of the defect, and has 1 H at 0.99 Å, 3 Sn at 2.21 to 2.72 Å and 1 O at 2.72 Å.", "r²SCAN": 1.88, "HSE06": 1.89, "PBEsol": 1.73}, {"member": "H_i–H_i(0)", "note": "The O is on or near a site of its own, 2.3 Å from the nearest part of the defect, and has 4 Sn at 2.19 to 2.25 Å. It was chosen for its initial-state shift.", "r²SCAN": -0.09, "HSE06": -0.09, "PBEsol": -0.08}], "agreement": {"margin": 0.1, "all methods": {"on_each_member's_sign": {"agree": 1, "disagree": 0, "too_close_to_tell": 1}, "on_each_pair's_order": {"agree": 1, "disagree": 0}}, "HSE06 against r²SCAN": {"on_each_member's_sign": {"agree": 1, "disagree": 0, "too_close_to_tell": 1}, "on_each_pair's_order": {"agree": 1, "disagree": 0}, "mean_difference": 0.005, "mean_absolute_difference_as_percent_of_the_mean_size": 0.5, "mean_absolute_difference_in_changes_between_members_as_percent_of_their_mean_size": 0.5}, "PBEsol against r²SCAN": {"on_each_member's_sign": {"agree": 1, "disagree": 0, "too_close_to_tell": 1}, "on_each_pair's_order": {"agree": 1, "disagree": 0}, "mean_difference": -0.07, "mean_absolute_difference_as_percent_of_the_mean_size": 8.1, "mean_absolute_difference_in_changes_between_members_as_percent_of_their_mean_size": 8.1}}}, {"quantity": "the Sn 3d shift of the defect's own Sn, or else of the one whose bonds it changes most, or if our count of bonds finds none, of the one within 5.5 Å that has the largest initial-state shift, against its own site in the perfect crystal (or, if it's on none, the mean of the sites), in eV", "methods_and_checks": ["Each is a ΔSCF shift in VASP, with a whole core hole, on r²SCAN's structure in a cell of 120 sites, and is positive for a higher binding energy. A small v is a vacancy. This method missed its lab check: r²SCAN's shifts of hosts' atoms were a mean 56% off those measured for the same bonds at surfaces, at interfaces and in films, mostly too large at charged defects and too small at neutral ones, and its shifts of guests were 89% off. That of Si–H in silicon had the wrong sign, and no metal's line was checked."], "members": [{"member": "H_i–H_i(+2)", "note": "The Sn is on or near a site of its own, 2.5 Å from the nearest part of the defect, and has 3 O at 2.11 to 2.22 Å.", "r²SCAN": 0.44, "HSE06": 0.49, "PBEsol": 0.44}, {"member": "H_i–H_i(0)", "note": "The Sn is on or near a site of its own, 2.3 Å from the nearest part of the defect, and has 4 O at 2.20 Å. It was chosen for its initial-state shift.", "r²SCAN": -0.13, "HSE06": -0.14, "PBEsol": -0.14}], "agreement": {"margin": 0.1, "all methods": {"on_each_member's_sign": {"agree": 2, "disagree": 0}, "on_each_pair's_order": {"agree": 1, "disagree": 0}}, "HSE06 against r²SCAN": {"on_each_member's_sign": {"agree": 2, "disagree": 0}, "on_each_pair's_order": {"agree": 1, "disagree": 0}, "mean_difference": 0.02, "mean_absolute_difference_as_percent_of_the_mean_size": 10.5, "mean_absolute_difference_in_changes_between_members_as_percent_of_their_mean_size": 10.5}, "PBEsol against r²SCAN": {"on_each_member's_sign": {"agree": 2, "disagree": 0}, "on_each_pair's_order": {"agree": 1, "disagree": 0}, "mean_difference": -0.005, "mean_absolute_difference_as_percent_of_the_mean_size": 1.8, "mean_absolute_difference_in_changes_between_members_as_percent_of_their_mean_size": 1.8}}}]}